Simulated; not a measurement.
{"formula": "Y2Ir4AlSn3", "space_group": "P-4m2", "property": "plasma frequency and Fermi velocity", "method": {"name": "r²SCAN", "program": "The DFT code and BoltzTraP2 26.3.1", "known_error": "In our tests on 28 metals, its plasma frequencies missed the measured ones by 13% in the median and were mostly too high, most of all in the magnets Fe and FeSn, at 1.7 and 2.6 times the measured."}, "notes": ["BoltzTraP2 interpolated the bands from 252 irreducible k-points. The sums over the Fermi surface are at 300 K, without spin–orbit coupling. The plasma frequency is Drude's, unscreened. All electrons are taken to have one mean free path λ, which isn't calculated. Correlations that make electrons heavier are left out."], "values": {"plasma_frequency_eV": 3.72, "rms_fermi_velocity_1e5_m_per_s": 4.1, "resistivity_times_mean_free_path_1e-16_ohm_m2": 16.2, "lowest_plasma_frequency_eV": 2.83, "highest_plasma_frequency_eV": 4.09, "resistivity_times_mean_free_path_along_best_axis_1e-16_ohm_m2": 14.1, "resistivity_times_mean_free_path_along_worst_axis_1e-16_ohm_m2": 23.2}, "structure": {"cell": {"a": 4.286, "c": 11.014}, "sites": [["Y", "2g", 0, 0.5, 0.2503], ["Ir", "1a", 0, 0, 0], ["Ir", "1b", 0.5, 0.5, 0], ["Ir", "2g", 0, 0.5, 0.6326], ["Al", "1c", 0.5, 0.5, 0.5], ["Sn", "1d", 0, 0, 0.5], ["Sn", "2g", 0, 0.5, 0.8656]], "relaxed_in": "r²SCAN", "starting_structure": "a guess, made by putting other elements into a known structure and scaling its cell"}, "ground_state": {"method": "r²SCAN", "program": "dft", "energy_above_hull_meV_per_atom": 161, "magnetic_order": "none"}, "notes_on_the_results": {"notes": ["The plasma frequency is 4.09 eV in the ab plane and 2.83 along c, with a root mean square of 3.72. On their own k-mesh, these sums have 0.64 states per eV and atom at the Fermi level.", "The resistivity times λ is 14.1 × 10⁻¹⁶ Ω m² in the ab plane and 23.2 along c, with a harmonic mean of 16.2."]}, "run_times": {"this_property": ["r²SCAN single point with band energies (10 atoms, 256 k-points, bands at 50 k-points): 26 s on 4 vCPUs (AMD EPYC).", "r²SCAN single point with band energies, 4 runs (10 atoms, 256 k-points): from 13 s (bands at 105 k-points) to 36 s (bands at 320 k-points) on 16 vCPUs (AMD EPYC), summing to 87 s.", "BoltzTraP2, band interpolation and Boltzmann transport, 3 runs (10 atoms, 8 bands): from 3 s (50 irreducible k-points) to 5 s (252 irreducible k-points) on 4 vCPUs (Intel Xeon), summing to 12 s.", "Together these used 26 vCPU-minutes."]}}